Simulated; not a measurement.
{"formula": "Ca10(O2)(PO4)6", "space_group": "P-3", "property": "phonon spectrum", "method": {"name": "harmonic phonons by finite displacements in r²SCAN", "program": "The DFT code for the forces and phonopy 4.13 for the interpolation, with our own scripts for the force constants and sums", "known_error": "In our tests of r²SCAN on insulators without moments, the highest optical frequency at Γ, without any longitudinal shift, was typically 1.3% from the measured one (91 crystals) and the entropy at 298 K 1.2% (62), with nine in ten within about 6 and 4%, but one soft polar mode was 30% too low."}, "notes": ["The force constants are from frozen waves at 4 distinct wavevectors, on a superlattice that is at least 13 Å across.", "The LO–TO splitting is from Born charges and ε∞ found by perturbation theory with r²SCAN.", "The optical frequencies at Γ are without the shift of the longitudinal modes.", "The sums over the modes are given whether or not the crystal survives to each temperature, and leave out anharmonicity and thermal expansion.", "An instability between the calculated wavevectors could be missed, as could a weak one to a uniform strain.", "The Debye temperature is that of a Debye spectrum with the same mean frequency, and can lie far from the usual one, which rests on the sound waves.", "The dispersion's lines are in the reciprocal axes of the conventional cell, and run from Γ up to the wave that doubles the primitive cell. A point with * is interpolated, which is least sure for the lowest branches, and can make a real mode imaginary. At ζ = 0 the longitudinal modes have their shift for that direction. Only the lowest and the highest modes are listed, and … stands for the rest.", "The remaining notes are on the crystal's structure and ground state.", "The gap in r²SCAN is typically 20 to 30% too narrow, by our tests."], "structure": {"cell": {"a": 9.35, "c": 6.839}, "sites": [["Ca", "2d", "1/3", "2/3", 0.0133], ["Ca", "2d", "1/3", "2/3", 0.5172], ["Ca", "6g", -0.0078, 0.2396, 0.2414], ["P", "6g", 0.0283, 0.6316, 0.2538], ["O", "2c", 0, 0, 0.1105], ["O", "6g", 0.0704, 0.7596, 0.4173], ["O", "6g", 0.0982, 0.7286, 0.0622], ["O", "6g", 0.1177, 0.5323, 0.287], ["O", "6g", 0.1596, 0.4832, 0.7569]], "relaxed_in": "r²SCAN", "starting_structure": "a guess, made by putting other elements into another crystal's structure, and relaxing or resizing it with learned potentials"}, "values": {"has_imaginary_modes": false, "highest_frequency_cm-1": 1141, "optical_frequencies_at_gamma_cm-1": [56, 56, 79, 79, 114, 120, 122, 122, 136, 136, 142, 142, 142, 144, 144, 149, 156, 156, 158, 165, 167, 167, 172, 181, 181, 184, 188, 188, 191, 194, 195, 195, 205, 214, 214, 215, 215, 224, 228, 229, 229, 236, 245, 245, 248, 248, 248, 248, 248, 256, 256, 268, 268, 269, 269, 274, 282, 282, 285, 289, 289, 301, 304, 304, 308, 308, 312, 329, 422, 430, 430, 430, 430, 445, 445, 450, 458, 458, 462, 481, 555, 555, 556, 572, 572, 572, 572, 575, 583, 583, 584, 591, 592, 592, 604, 605, 608, 608, 826, 955, 957, 958, 958, 959, 959, 1021, 1026, 1026, 1028, 1028, 1037, 1037, 1041, 1047, 1051, 1051, 1061, 1061, 1066, 1085, 1085, 1086, 1138], "highest_longitudinal_frequency_at_gamma_cm-1": 1141, "frequencies_at_zone_boundary_cm-1": {"M": [47, 64, 69, 75, 86, 87, 91, 98, 111, 115, 121, 121, 135, 138, 141, 147, 148, 149, 154, 157, 159, 161, 167, 167, 169, 171, 177, 177, 180, 183, 183, 188, 192, 193, 195, 200, 207, 208, 209, 217, 221, 226, 226, 232, 233, 235, 237, 241, 245, 250, 252, 257, 257, 262, 266, 272, 278, 280, 282, 282, 284, 287, 291, 296, 302, 305, 308, 327, 331, 333, 353, 423, 425, 428, 434, 441, 443, 445, 448, 456, 458, 469, 474, 555, 556, 556, 570, 571, 574, 574, 577, 581, 584, 588, 590, 590, 602, 603, 608, 610, 612, 826, 955, 955, 958, 959, 960, 960, 1020, 1022, 1028, 1032, 1037, 1039, 1042, 1043, 1046, 1053, 1056, 1058, 1062, 1072, 1078, 1118, 1122, 1136], "L": [71, 82, 88, 89, 100, 104, 107, 107, 109, 122, 124, 126, 131, 137, 141, 148, 149, 156, 157, 159, 160, 167, 168, 168, 174, 176, 177, 183, 184, 187, 188, 192, 195, 196, 200, 202, 206, 208, 214, 217, 221, 223, 226, 227, 228, 232, 236, 239, 247, 251, 254, 258, 262, 267, 269, 274, 278, 278, 280, 281, 284, 287, 288, 290, 295, 298, 301, 306, 314, 325, 329, 428, 433, 436, 437, 447, 447, 449, 449, 453, 454, 466, 469, 560, 561, 562, 565, 568, 569, 575, 576, 580, 581, 590, 592, 599, 600, 603, 603, 606, 607, 826, 955, 956, 959, 959, 960, 960, 1018, 1021, 1028, 1032, 1035, 1039, 1039, 1046, 1048, 1052, 1061, 1061, 1076, 1084, 1089, 1102, 1116, 1121], "A": [73, 73, 87, 87, 96, 96, 100, 103, 103, 127, 133, 133, 144, 144, 148, 152, 152, 159, 161, 161, 162, 164, 169, 169, 169, 169, 172, 184, 185, 185, 185, 189, 189, 200, 200, 209, 212, 212, 218, 220, 220, 220, 220, 222, 224, 235, 235, 242, 247, 247, 248, 252, 252, 260, 266, 266, 274, 274, 278, 278, 280, 290, 294, 294, 297, 308, 308, 310, 310, 316, 346, 429, 429, 434, 434, 446, 447, 451, 451, 452, 452, 462, 468, 561, 561, 561, 561, 573, 573, 574, 578, 579, 579, 596, 597, 598, 598, 602, 602, 603, 611, 826, 956, 958, 958, 958, 959, 959, 1020, 1020, 1031, 1031, 1034, 1034, 1034, 1047, 1047, 1051, 1075, 1075, 1080, 1086, 1088, 1088, 1106, 1120]}, "dispersion_cm-1": {"(ζ, 0, 0)": {"ζ = 0": [0, 0, 0, 56, 56, 79, 90, 114, 120, 122, 122, 136, 136, 142, 142, 142, 144, 144, 149, 156, 156, 158, "…", 1081, 1085, 1086, 1131, 1138], "ζ = 1/4*": [36, 40, 56, 65, 67, 82, 91, 108, 115, 116, 123, 125, 132, 137, 141, "…", 1068, 1081, 1104, 1129, 1137], "ζ = 1/2": [47, 64, 69, 75, 86, 87, 91, 98, 111, 115, 121, 121, 135, 138, 141, "…", 1072, 1078, 1118, 1122, 1136]}, "(ζ, ζ, 0)": {"ζ = 0": [0, 0, 0, 56, 56, 79, 90, 114, 120, 122, 122, 136, 136, 142, 142, 142, 144, 144, 149, 156, 156, 158, "…", 1081, 1085, 1086, 1131, 1138], "ζ = 1/3*": [49, 72, 76, 76, 87, 87, 95, 97, 97, 116, 116, 118, 141, 146, 147, 147, 152, 152, 156, 156, 157, 163, 163, "…", 1056, 1064, 1073, 1073, 1121, 1128, 1128], "ζ = 1/2": [47, 64, 69, 75, 86, 87, 91, 98, 111, 115, 121, 121, 135, 138, 141, "…", 1072, 1078, 1118, 1122, 1136]}, "(0, 0, ζ)": {"ζ = 0": [0, 0, 0, 56, 56, 79, 79, 114, 122, 122, 124, 136, 136, 142, 142, 144, 144, 144, 149, 156, 156, 158, 166, 167, 167, "…", 1066, 1085, 1085, 1086, 1104, 1141], "ζ = 1/4*": [45, 45, 70, 70, 85, 85, 89, 109, 119, 119, 127, 138, 138, 141, 141, 146, 151, 151, 158, 158, 158, 163, 167, 167, "…", 1073, 1086, 1087, 1087, 1103, 1132], "ζ = 1/2": [73, 73, 87, 87, 96, 96, 100, 103, 103, 127, 133, 133, 144, 144, 148, 152, 152, 159, 161, 161, 162, 164, 169, 169, "…", 1080, 1086, 1088, 1088, 1106, 1120]}}, "density_of_states": {"bin_width_cm-1": 100, "percent_of_modes": [5, 23, 24, 5, 10, 10, 4, 0, 1, 5, 12, 2]}, "mean_frequency_cm-1": 444, "mean_frequency_by_element_cm-1": {"Ca": 212, "P": 649, "O": 486}, "debye_temperature_of_the_mean_frequency_K": 852, "widest_gap_cm-1": 214, "branch_groups": [{"branches": 71, "range_cm-1": [0, 368], "kinetic_energy_percent": {"O": 50, "Ca": 41}}, {"branches": 12, "range_cm-1": [422, 482], "kinetic_energy_percent": {"O": 97}}, {"branches": 18, "range_cm-1": [554, 612], "kinetic_energy_percent": {"O": 77, "P": 22}}, {"branches": 1, "range_cm-1": [826, 826], "kinetic_energy_percent": {"O": 100}}, {"branches": 6, "range_cm-1": [955, 960], "kinetic_energy_percent": {"O": 99}}, {"branches": 18, "range_cm-1": [1015, 1141], "kinetic_energy_percent": {"O": 57, "P": 42}}], "zero_point_energy_meV_per_atom": 82.6, "vibrational_free_energy_meV_per_atom": {"50 K": 82, "100 K": 81, "200 K": 73, "298 K": 57, "600 K": -22, "1000 K": -181}, "vibrational_entropy_J_per_K_mol_atoms": {"50 K": 1.0, "100 K": 4.3, "200 K": 11.8, "298 K": 18.0, "600 K": 31.9, "1000 K": 43.7}, "isochoric_heat_capacity_J_per_K_mol_atoms": {"50 K": 2.5, "100 K": 7.6, "200 K": 13.9, "298 K": 17.3, "600 K": 22.0, "1000 K": 23.7}, "isochoric_specific_heat_at_298_K_J_per_g_K": 0.725, "mean_on_site_force_constant_N_per_m": {"Ca": 124, "P": 1038, "O": 319}, "rms_displacement_along_one_axis_at_298_K_Å": {"Ca": 0.087, "P": 0.07, "O": 0.103}, "rms_displacement_along_one_axis_at_0_K_Å": {"Ca": 0.049, "P": 0.04, "O": 0.061}, "rms_displacement_by_axis_at_298_K_Å": {"Ca": {"c": 0.078, "perpendicular to c": 0.091}, "P": {"c": 0.07, "perpendicular to c": 0.071}, "O": {"c": 0.101, "perpendicular to c": 0.104}}}, "ground_state": {"method": "r²SCAN", "program": "dft", "energy_above_hull_meV_per_atom": 0, "magnetic_order": "none"}, "notes_on_the_results": {"notes": ["The zone's boundary is listed only where a wave doubles the cell. The softest mode there has 68% of its kinetic energy on O and 25% on Ca. O moves furthest."]}, "run_times": {"this_property": ["r²SCAN single point (42 atoms, 24 k-points): 51 s on 4 vCPUs (Intel Xeon).", "r²SCAN single point, 189 runs: from 9 s (42 atoms, 24 k-points) to 69 s (84 atoms, 12 k-points) on 16 vCPUs, summing to 75 min.", "r²SCAN DFPT permittivity and Born charges with their ground state (42 atoms, 24 k-points, further k-points of its own for the field's response): 22 s on 16 vCPUs (AMD EPYC).", "phonopy, phonon spectrum and thermal properties from given force constants (42 atoms): 22 s on 4 vCPUs (AMD EPYC).", "phonopy, phonon density of states from given force constants (42 atoms): 10 s on 4 vCPUs (AMD EPYC).", "phonopy, phonon dispersion from given force constants (42 atoms): 3 s on 4 vCPUs (AMD EPYC).", "Together these used 20 vCPU-hours."]}}